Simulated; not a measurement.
{"material": "P4₁2₁2 TeO₂(110) on P4₂/mnm RuIn₃(100)", "family": "junctions of semiconductors and insulators", "design": {"substrate": "RuIn3", "film": "TeO2", "fit": 1}, "method": "One abrupt interface between two stoichiometric slabs in vacuum, at 0 K, with the film strained to the substrate. Indices are on the axes of each space group's standard setting. Each crystal was relaxed beforehand in r²SCAN+rVV10 in VASP. The learned potential PET-MAD ranked its faces and endings, and with D3 chose the arrangement, and but for magnetic metals and some other magnets set the film's thinning and inner displacements and each slab's far face, which DFT holds as they are. r²SCAN+rVV10 in our DFT code (PAW, 480 eV, dipole correction) relaxed up to 6 Å on each side of the interface, and the same atoms of each slab alone, for up to three pairs of endings. The values are those of the pair with the highest work of separation less the cost of its two cuts, which is the potential's less what the bare slabs gain in DFT. Band edges are those of the unstrained bulk crystals in HSE06, plus any spin–orbit shift from r²SCAN in VASP, lined up by the atoms' potentials in each slab's middle, and followed to the interface along any field there.", "check_against_measurements": {"summary": "The valence offsets were compared with published measurements on 103 pairs, whatever face was measured, and the conduction offsets on 40, many of them derived from measured gaps. They were 0.91 and 0.93 eV off (root mean square). Half of the valence offsets were within 0.38 eV, but 19 missed by over 1 eV, and the worst by 3.9 eV. Sorted afterwards, those with a face that is said to be made neutral by a partly filled plane, or with a warning of a field, did no better than predicting no change, and those with a gap of over 6 eV were about 1.2 eV off. The work and the dipole are unchecked. About a fifth of the library was added after this comparison: most of its magnets, ordered alloys and semimetals, every crystal of over 24 atoms, and those with Pr, Nd or a noble gas.", "properties": {"valence offset": {"bar": "missed, with a mean error in a change of 0.92 eV, against a bar of 0.35 and 1.76 for predicting no change", "least_change_taken_as_resolved": "0.95 eV"}, "conduction offset": {"bar": "missed, with a mean error in a change of 0.70 eV, against a bar of 0.35 and 1.42 for predicting no change", "least_change_taken_as_resolved": "0.95 eV"}}}, "warnings": ["Nothing tests how far the two crystals would react in time, or whether this interface could be grown. Other faces, endings or oxygen contents can give very different values."], "caution": "Some of these results are doubtful; see the notes after them.", "substrate": {"formula": "RuIn3", "space_group": "P4_2/mnm", "lattice_lengths_A": [7.008, 7.008, 7.279], "face": "(100)", "cells_in_the_ending": 1, "outer_planes_before_relaxing": "In, RuIn₂ at 1.1 Å, RuIn₂ at 2.4 Å (the cut goes through a plane of In₂, and leaves it partly filled, with In)", "on_the_relaxed_bare_face": "each element's outermost atom lies at a depth of 0.0 Å for In and 1.2 Å for Ru", "hse06_gap_eV": 0.56, "r2scan_rvv10_gap_without_spin_orbit_coupling_eV": 0.38, "spin_orbit_coupling_included": true, "bare_ionisation_energy_eV": 4.58, "bare_electron_affinity_eV": 4.02}, "film": {"formula": "TeO2", "space_group": "P4_12_12", "lattice_lengths_A": [4.776, 4.776, 7.6], "face": "(110)", "cells_in_the_ending": 1, "outer_planes_before_relaxing": "O, Te₂ at 0.5 Å, O at 0.8 Å, O₂ at 1.7 Å (the cut goes through a plane of TeO₂, and leaves it partly filled, with O)", "on_the_relaxed_bare_face": "each element's outermost atom lies at a depth of 0.0 Å for O and 0.3 Å for Te", "note": "The lattice lengths are the unstrained crystal's, and the bare levels the strained film's.", "hse06_gap_eV": 4.13, "r2scan_rvv10_gap_without_spin_orbit_coupling_eV": 3.46, "spin_orbit_coupling_included": true, "bare_ionisation_energy_eV": 5.99, "bare_electron_affinity_eV": 1.86}, "fit": "1 cell of TeO₂(110) on 1 of RuIn₃(100), with [1-10] along [010], in 51.0 Å² and 128 atoms; the film is strained by +3.8% and −4.2% in the plane and +1.0% along its normal", "values": {"valence_offset_eV": -2.52, "conduction_offset_eV": 1.05, "work_of_separation_J_per_m2": 1.89, "shortest_distance_across_A": 2.16, "interface_dipole_eV": -1.11, "alignment": "straddling (type I), with the lower conduction edge in RuIn₃ and the higher valence edge in RuIn₃"}, "standard_errors": {"work_of_separation_J_per_m2": 0.14, "valence_offset_eV": 0.56, "conduction_offset_eV": 0.56, "interface_dipole_eV": 0.56, "shortest_distance_across_A": 0.05}, "definitions": {"valence_offset_eV": "The film's valence edge less the substrate's.", "conduction_offset_eV": "The film's conduction edge less the substrate's.", "work_of_separation_J_per_m2": "The energy to part the interface into two relaxed slabs, with the film still strained.", "shortest_distance_across_A": "The shortest distance between an atom of the substrate and one of the film.", "interface_dipole_eV": "How far joining raises the film's levels against the substrate's, from where a common vacuum level puts them.", "standard_errors": "Rough allowances for tied endings, a field in a slab, charge in r²SCAN's bands or a semimetal's gap on the k-mesh. They aren't statistical, and leave out the method's own error."}, "search": ["the learned potential PET-MAD, with D3's dispersion, relaxed 32 placings of 2 pairs of endings, and has a work of separation of 1.80 J/m² for this one", "RuIn₃ ends, before relaxing and in one cell of its face, in In, RuIn₂ at 1.1 Å, RuIn₂ at 2.4 Å (the cut goes through a plane of In₂, and leaves it partly filled, with In)", "TeO₂ ends, before relaxing and in one cell of its face, in O, Te₂ at 0.5 Å, O at 0.8 Å, O₂ at 1.7 Å (the cut goes through a plane of TeO₂, and leaves it partly filled, with O)", "TeO₂ is chiral, and the search may have laid it in either hand"], "other_endings": ["in the same DFT with TeO₂ ending in Te₂, O₂ at 0.4 Å, O₂ at 1.3 Å, O₂ at 2.0 Å (the cut goes through a plane of Te₄, and leaves it partly filled, with Te₂), which ranks 0.20 J/m² behind: valence offset −1.40 eV, conduction offset +2.17 eV, dipole +0.02 eV and work of separation 1.61 J/m², with a bare ionisation energy of 6.00 eV for TeO₂ and O–In nearest across (its joined cell's furthest atom, of In, moved 0.83 Å; less sure, for a field in a slab, next to no gap in the joined cell, states deep in a bare slab's gap and the start of a reaction or of mixing)", "another pair of endings ties with the first, in this ranking or in the potential's alone, so its values could have come first"], "bonding": "shortest distance across 2.16 Å (O–In, the film's atom first); contacts within 1.17 times their covalent radii and 0.7 Å of both atoms' shortest: O–In 15.7 per nm² at 2.16–2.37 Å, Te–Ru 3.9 per nm² at 2.45–2.66 Å, Te–In 2.0 per nm² at 2.83 Å", "structure": {"cell_A": [[7.008, 0.0, 0.0], [0.0, 7.279, 0.0], [0.0, 0.0, 60.48]], "symbols": "In In In Ru Ru In In In In In In Ru Ru In In In In In In Ru Ru In In In In In In Ru Ru In In In In In In Ru Ru In In In In In In Ru Ru In In In In In In Ru Ru In In In O Te Te O O O O O O O Te Te Te Te O O O O O O O O Te Te Te Te O O O O O O O O Te Te Te Te O O O O O O O O Te Te Te Te O O O O O O O O Te Te Te Te O O O O O O O Te Te O", "substrate_atoms": 56, "positions_from_the_learned_potential_A": [[6.76, 3.64, 7.28], [2.44, 1.85, 8.43], [2.44, 5.42, 8.43], [4.46, 3.64, 8.56], [1.14, 7.28, 9.84], [5.97, 5.62, 9.55], [5.97, 1.66, 9.56], [3.54, 7.28, 10.87], [3.5, 3.64, 10.89], [1.05, 1.76, 11.92], [1.06, 5.52, 11.92], [5.92, 0.0, 11.96], [2.41, 3.64, 13.26], [4.59, 5.36, 13.26], [4.59, 1.92, 13.26], [0.0, 3.64, 14.35], [0.0, 0.0, 14.35], [2.42, 1.92, 15.44], [2.42, 5.36, 15.44], [4.6, 3.64, 15.44], [1.09, 0.0, 16.77], [5.92, 5.56, 16.77], [5.92, 1.72, 16.77], [3.5, 0.0, 17.86], [3.5, 3.64, 17.86], [1.09, 1.72, 18.94], [1.09, 5.56, 18.94], [5.92, 0.0, 18.95], [2.41, 3.64, 20.27], [4.59, 5.36, 20.27], [4.59, 1.92, 20.27], [0.0, 3.64, 21.36], [0.0, 0.0, 21.36], [2.42, 1.92, 22.45], [2.42, 5.36, 22.45], [4.6, 3.64, 22.45], [1.09, 0.0, 23.77], [5.92, 5.56, 23.78], [5.92, 1.72, 23.78], [3.5, 0.0, 24.86], [3.5, 3.64, 24.86], [1.09, 1.72, 25.95], [1.09, 5.56, 25.95], [5.92, 0.0, 25.96], [2.4, 3.64, 27.24], [4.58, 5.39, 27.3], [4.57, 1.91, 27.27], [7.0, 3.63, 28.34], [0.02, 7.26, 28.33], [2.48, 1.99, 29.54], [2.45, 5.32, 29.53], [4.6, 3.66, 29.46], [1.08, 0.04, 30.68], [6.18, 5.41, 30.87], [5.75, 1.62, 30.64], [3.93, 3.72, 32.23], [1.15, 2.51, 53.2], [2.62, 3.31, 52.55], [6.96, 5.55, 52.44], [1.86, 5.13, 52.27], [6.13, 4.31, 51.34], [0.02, 7.05, 51.35], [3.3, 0.33, 50.45], [2.53, 3.13, 50.63], [5.08, 2.33, 49.68], [0.9, 1.52, 49.36], [3.01, 1.73, 49.3], [6.28, 3.71, 49.22], [6.68, 0.1, 49.24], [2.96, 5.56, 49.1], [0.89, 5.97, 48.86], [5.07, 5.14, 48.85], [2.57, 4.17, 47.83], [3.33, 6.95, 47.86], [6.69, 0.44, 47.13], [6.04, 3.26, 47.17], [1.48, 2.26, 46.12], [4.29, 1.48, 46.12], [6.38, 1.88, 45.92], [2.67, 3.69, 45.78], [3.09, 0.05, 45.78], [6.39, 5.51, 45.65], [4.29, 5.9, 45.44], [1.47, 5.13, 45.44], [6.02, 4.09, 44.45], [6.74, 6.95, 44.46], [3.24, 0.45, 43.71], [2.53, 3.31, 43.7], [4.98, 2.26, 42.71], [0.79, 1.48, 42.71], [2.88, 1.88, 42.51], [6.18, 3.69, 42.37], [6.59, 0.05, 42.37], [2.88, 5.51, 42.24], [0.78, 5.9, 42.03], [4.98, 5.13, 42.04], [2.52, 4.09, 41.04], [3.23, 6.95, 41.05], [6.74, 0.45, 40.3], [6.03, 3.31, 40.29], [1.48, 2.26, 39.3], [4.29, 1.48, 39.3], [6.38, 1.88, 39.1], [2.67, 3.69, 38.96], [3.09, 0.05, 38.96], [6.39, 5.51, 38.83], [4.29, 5.9, 38.62], [1.47, 5.13, 38.63], [6.08, 4.11, 37.61], [6.77, 6.94, 37.65], [3.27, 0.48, 36.87], [2.46, 3.35, 36.84], [4.85, 2.36, 35.8], [0.78, 1.44, 36.0], [2.82, 1.88, 35.67], [6.01, 3.81, 35.29], [6.51, 0.1, 35.54], [2.72, 5.43, 35.37], [0.61, 5.88, 35.1], [4.77, 5.26, 35.43], [2.6, 4.25, 33.9], [3.0, 7.03, 34.22], [6.55, 0.69, 33.63], [5.69, 3.67, 33.38], [4.15, 1.37, 32.23], [0.73, 1.89, 32.63], [3.03, 7.13, 32.27], [4.48, 5.92, 32.16]], "relaxed_positions_A": [[6.76, 3.64, 7.28], [2.44, 1.85, 8.43], [2.44, 5.42, 8.43], [4.46, 3.64, 8.56], [1.14, 7.28, 9.84], [5.97, 5.62, 9.55], [5.97, 1.66, 9.56], [3.54, 7.28, 10.87], [3.5, 3.64, 10.89], [1.05, 1.76, 11.92], [1.06, 5.52, 11.92], [5.92, 0.0, 11.96], [2.41, 3.64, 13.26], [4.59, 5.36, 13.26], [4.59, 1.92, 13.26], [0.0, 3.64, 14.35], [0.0, 0.0, 14.35], [2.42, 1.92, 15.44], [2.42, 5.36, 15.44], [4.6, 3.64, 15.44], [1.09, 0.0, 16.77], [5.92, 5.56, 16.77], [5.92, 1.72, 16.77], [3.5, 0.0, 17.86], [3.5, 3.64, 17.86], [1.09, 1.72, 18.94], [1.09, 5.56, 18.94], [5.92, 0.0, 18.95], [2.41, 3.64, 20.27], [4.59, 5.36, 20.27], [4.59, 1.92, 20.27], [0.0, 3.64, 21.36], [0.0, 0.0, 21.36], [2.42, 1.92, 22.45], [2.42, 5.36, 22.45], [4.6, 3.64, 22.45], [1.09, 0.0, 23.77], [5.92, 5.56, 23.78], [5.92, 1.72, 23.78], [3.5, 0.0, 24.86], [3.5, 3.64, 24.86], [1.09, 1.72, 25.95], [1.09, 5.56, 25.95], [5.92, 0.0, 25.96], [2.4, 3.66, 27.24], [4.53, 5.4, 27.27], [4.66, 1.96, 27.2], [6.99, 3.74, 28.34], [-0.03, 7.06, 28.45], [2.47, 1.9, 29.28], [2.42, 5.24, 29.54], [4.56, 3.57, 29.37], [1.3, 0.05, 30.78], [6.88, 5.95, 32.5], [5.95, 1.67, 30.53], [4.2, 3.87, 32.04], [1.47, 2.57, 53.13], [2.94, 3.37, 52.48], [7.28, 5.6, 52.37], [2.18, 5.18, 52.21], [6.45, 4.36, 51.27], [0.34, 7.1, 51.28], [3.62, 0.38, 50.38], [2.84, 3.18, 50.56], [5.4, 2.38, 49.62], [1.22, 1.57, 49.29], [3.33, 1.79, 49.23], [6.6, 3.76, 49.15], [7.0, 0.15, 49.18], [3.28, 5.61, 49.04], [1.21, 6.02, 48.8], [5.39, 5.19, 48.78], [2.89, 4.23, 47.76], [3.65, 7.01, 47.79], [7.01, 0.49, 47.06], [6.36, 3.32, 47.1], [1.79, 2.31, 46.05], [4.61, 1.54, 46.06], [6.7, 1.93, 45.85], [2.99, 3.75, 45.72], [3.41, 0.1, 45.72], [6.71, 5.57, 45.58], [4.61, 5.95, 45.38], [1.79, 5.18, 45.38], [6.34, 4.14, 44.38], [7.06, 7.01, 44.39], [3.56, 0.51, 43.64], [2.85, 3.37, 43.63], [5.3, 2.31, 42.64], [1.1, 1.54, 42.65], [3.2, 1.93, 42.44], [6.5, 3.75, 42.31], [6.91, 0.1, 42.31], [3.2, 5.57, 42.17], [1.1, 5.95, 41.97], [5.3, 5.18, 41.97], [2.83, 4.14, 40.97], [3.55, 7.01, 40.98], [7.06, 0.51, 40.23], [6.35, 3.37, 40.22], [1.79, 2.31, 39.23], [4.61, 1.54, 39.24], [6.7, 1.93, 39.03], [2.99, 3.75, 38.9], [3.41, 0.1, 38.9], [6.71, 5.57, 38.76], [4.61, 5.95, 38.56], [1.79, 5.18, 38.56], [6.39, 4.17, 37.54], [7.13, 6.95, 37.56], [3.56, 0.59, 36.8], [2.74, 3.43, 36.74], [5.1, 2.51, 35.59], [1.02, 1.49, 35.89], [3.08, 1.95, 35.58], [6.31, 3.97, 35.32], [6.64, 0.26, 35.58], [3.03, 5.48, 35.29], [0.55, 5.98, 34.89], [4.95, 5.34, 35.6], [2.93, 4.29, 33.85], [3.31, 7.04, 34.11], [6.65, 0.75, 33.61], [5.93, 4.21, 33.38], [4.39, 1.53, 32.3], [0.88, 1.96, 32.58], [3.32, 7.29, 32.16], [4.77, 6.13, 31.9]], "largest_force_eV_per_A": 0.03}, "notes_on_the_results": {"warnings": ["Alone, the slab of RuIn₃ carries a field, by which its bare levels were moved 0.20 eV.", "Alone, the slab of RuIn₃ has states deep in its gap, as a face that isn't fully reconstructed does. Its bare levels, the dipole and the work may therefore be far from a real surface's, and so may the line-up where the crystals hardly bond.", "TeO₂'s bare levels, and so the dipole, are those of its partly filled plane, and may be far from a real surface's. So may the line-up, where the crystals hardly bond.", "The joined cell has next to no gap in r²SCAN, so the offsets depend on how the states there are filled.", "The joined cell has rearranged, moving an atom of In in RuIn₃ by 2.0 Å and an atom of Te in TeO₂ by 1.2 Å, and another search could end elsewhere.", "The crystals have begun to react or mix, and the values include that. These atoms have lost at least half of their shortest bonds to their own crystal, and are bonded to the other: 1 In of RuIn₃ (from Ru to O), 2 O of TeO₂ (from Te to In) and 1 Te of TeO₂ (from O to Ru).", "Alone, the slab of TeO₂ has rearranged, moving an atom of O by 2.7 Å. Its bare levels are that slab's, and the work is measured against it."]}, "run_times": ["structure search with the learned potential PET-MAD and D3 (128 atoms): 521 s on 16 vCPUs (AMD EPYC).", "r²SCAN+rVV10 potentials and edges of a bulk crystal in our DFT code, 2 runs (12 to 16 atoms): 5 to 7 s each on 16 vCPUs (AMD EPYC).", "HSE06 band edges of a bulk crystal in our DFT code (16 atoms): 5 s on 60 vCPUs (AMD EPYC).", "HSE06 band edges of a bulk crystal in our DFT code (12 atoms): 10 s on 16 vCPUs (AMD EPYC).", "r²SCAN+rVV10 relaxation of a slab in our DFT code, 6 runs (56 to 128 atoms): 72 to 2,487 s each on 16 vCPUs (Intel Xeon).", "r²SCAN+rVV10 single point of a slab in our DFT code, 5 runs (56 to 128 atoms): 39 to 458 s each on 16 vCPUs (Intel Xeon)."]}